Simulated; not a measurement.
{"material": "C2/c LiTa₃O₈(010) on P6₃mc GaN(10-10)", "family": "junctions of semiconductors and insulators", "design": {"substrate": "GaN", "film": "LiTa3O8", "fit": 1}, "method": "One abrupt interface between two stoichiometric slabs in vacuum, at 0 K, with the film strained to the substrate. Indices are on the axes of each space group's standard setting. Each crystal was relaxed beforehand in r²SCAN+rVV10 in VASP. The learned potential PET-MAD ranked its faces and endings, and with D3 chose the arrangement, and but for magnetic metals and some other magnets set the film's thinning and inner displacements and each slab's far face, which DFT holds as they are. r²SCAN+rVV10 in our DFT code (PAW, 480 eV, dipole correction) relaxed up to 6 Å on each side of the interface, and the same atoms of each slab alone, for up to three pairs of endings. The values are those of the pair with the highest work of separation less the cost of its two cuts, which is the potential's less what the bare slabs gain in DFT. Band edges are those of the unstrained bulk crystals in HSE06, plus any spin–orbit shift from r²SCAN in VASP, lined up by the atoms' potentials in each slab's middle, and followed to the interface along any field there.", "check_against_measurements": {"summary": "The valence offsets were compared with published measurements on 103 pairs, whatever face was measured, and the conduction offsets on 40, many of them derived from measured gaps. They were 0.91 and 0.93 eV off (root mean square). Half of the valence offsets were within 0.38 eV, but 19 missed by over 1 eV, and the worst by 3.9 eV. Sorted afterwards, those with a face that is said to be made neutral by a partly filled plane, or with a warning of a field, did no better than predicting no change, and those with a gap of over 6 eV were about 1.2 eV off. The work and the dipole are unchecked. About a fifth of the library was added after this comparison: most of its magnets, ordered alloys and semimetals, every crystal of over 24 atoms, and those with Pr, Nd or a noble gas.", "properties": {"valence offset": {"bar": "missed, with a mean error in a change of 0.92 eV, against a bar of 0.35 and 1.76 for predicting no change", "least_change_taken_as_resolved": "0.95 eV"}, "conduction offset": {"bar": "missed, with a mean error in a change of 0.70 eV, against a bar of 0.35 and 1.42 for predicting no change", "least_change_taken_as_resolved": "0.95 eV"}}}, "warnings": ["Nothing tests how far the two crystals would react in time, or whether this interface could be grown. Other faces, endings or oxygen contents can give very different values."], "substrate": {"formula": "GaN", "space_group": "P6_3mc", "lattice_lengths_A": [3.182, 3.182, 5.183], "face": "(10-10)", "cells_in_the_ending": 1, "outer_planes_before_relaxing": "GaN, GaN at 0.9 Å, GaN at 2.8 Å", "on_the_relaxed_bare_face": "each element's outermost atom lies at a depth of 0.0 Å for N and 0.2 Å for Ga", "hse06_gap_eV": 3.2, "r2scan_rvv10_gap_without_spin_orbit_coupling_eV": 2.32, "spin_orbit_coupling_included": true, "bare_ionisation_energy_eV": 6.54, "bare_electron_affinity_eV": 3.34}, "film": {"formula": "LiTa3O8", "space_group": "C2/c", "lattice_lengths_A": [9.385, 11.5, 5.027], "face": "(010)", "cells_in_the_ending": 1, "outer_planes_before_relaxing": "O₄, LiTa at 0.4 Å, Ta₂O₂ at 1.4 Å, O₂ at 1.7 Å", "on_the_relaxed_bare_face": "each element's outermost atom lies at a depth of 0.0 Å for O, 0.7 Å for Li and 1.2 Å for Ta", "note": "The lattice lengths are the unstrained crystal's, and the bare levels the strained film's.", "hse06_gap_eV": 4.91, "r2scan_rvv10_gap_without_spin_orbit_coupling_eV": 3.9, "spin_orbit_coupling_included": true, "bare_ionisation_energy_eV": 9.33, "bare_electron_affinity_eV": 4.43}, "fit": "1 cell of LiTa₃O₈(010) on 3 of GaN(10-10), with [001] along [0001], in 49.5 Å² and 180 atoms; the film is strained by +3.4% and +1.5% in the plane and −1.6% along its normal", "values": {"valence_offset_eV": -2.55, "conduction_offset_eV": -0.84, "work_of_separation_J_per_m2": 2.11, "shortest_distance_across_A": 1.91, "interface_dipole_eV": 0.25, "alignment": "staggered (type II), with the lower conduction edge in LiTa₃O₈ and the higher valence edge in GaN"}, "standard_errors": {}, "definitions": {"valence_offset_eV": "The film's valence edge less the substrate's.", "conduction_offset_eV": "The film's conduction edge less the substrate's.", "work_of_separation_J_per_m2": "The energy to part the interface into two relaxed slabs, with the film still strained.", "shortest_distance_across_A": "The shortest distance between an atom of the substrate and one of the film.", "interface_dipole_eV": "How far joining raises the film's levels against the substrate's, from where a common vacuum level puts them."}, "search": ["the learned potential PET-MAD, with D3's dispersion, relaxed 32 placings, and has a work of separation of 2.11 J/m² for this one", "GaN ends, before relaxing and in one cell of its face, in GaN, GaN at 0.9 Å, GaN at 2.8 Å", "LiTa₃O₈ ends, before relaxing and in one cell of its face, in O₄, LiTa at 0.4 Å, Ta₂O₂ at 1.4 Å, O₂ at 1.7 Å"], "other_endings": [], "bonding": "shortest distance across 1.91 Å (O–Ga, the film's atom first); contacts within 1.17 times their covalent radii and 0.7 Å of both atoms' shortest: O–Ga 6.1 per nm² at 1.91–2.03 Å, Ta–N 2.0 per nm² at 2.01 Å, Li–N 2.0 per nm² at 2.08 Å", "structure": {"cell_A": [[0.0, 5.183, 0.0], [-9.547, 0.0, 0.0], [0.0, 0.0, 53.76]], "symbols": "Ga N Ga N Ga N Ga N Ga N Ga N Ga N Ga N Ga N Ga N Ga N Ga N Ga N Ga N Ga N Ga N Ga N Ga N Ga N Ga N Ga N Ga N Ga N Ga N Ga N Ga N Ga N Ga N Ga N Ga N Ga N Ga N Ga N Ga N Ga N Ga N Ga N Ga N Ga N Ga N Ga N Ga N O O O O Ta Li Ta Ta O O O O O O O O Ta Ta Li Ta O O O O O O O O Ta Li Ta Ta O O O O O O O O Ta Ta Li Ta O O O O O O O O Ta Li Ta Ta O O O O O O O O Ta Ta Li Ta O O O O O O O O Ta Li Ta Ta O O O O O O O O Ta Ta Li Ta O O O O", "substrate_atoms": 84, "positions_from_the_learned_potential_A": [[-3.18, 5.01, 6.81], [-3.18, 3.22, 6.55], [-4.77, 2.61, 7.35], [-4.77, 0.66, 7.42], [-4.77, 5.16, 9.33], [-4.77, 3.22, 9.27], [-6.36, 2.61, 10.18], [-6.37, 0.65, 10.19], [-3.18, 5.18, 12.03], [-3.18, 3.23, 12.03], [-4.77, 2.59, 12.95], [-4.77, 0.64, 12.95], [-4.77, 5.18, 14.78], [-4.77, 3.23, 14.78], [-6.36, 2.59, 15.7], [-6.36, 0.64, 15.7], [-3.18, 5.18, 17.54], [-3.18, 3.23, 17.54], [-4.77, 2.59, 18.46], [-4.77, 0.64, 18.46], [-4.78, 0.02, 20.31], [-4.79, 3.25, 20.27], [-6.36, 2.61, 21.2], [-6.38, 0.65, 21.25], [-3.18, 0.05, 23.05], [-3.19, 3.29, 22.95], [-4.72, 2.62, 23.87], [-4.73, 0.75, 23.96], [-0.0, 5.01, 6.81], [-9.55, 3.22, 6.55], [-1.59, 2.61, 7.35], [-1.59, 0.66, 7.42], [-1.59, 5.16, 9.33], [-1.59, 3.22, 9.27], [-3.18, 2.61, 10.18], [-3.18, 0.65, 10.19], [-0.0, 5.18, 12.03], [-0.0, 3.23, 12.03], [-1.59, 2.59, 12.95], [-1.59, 0.64, 12.95], [-1.59, 5.18, 14.78], [-1.59, 3.23, 14.78], [-3.18, 2.59, 15.7], [-3.18, 0.64, 15.7], [-0.0, 5.18, 17.54], [-0.0, 3.23, 17.54], [-1.59, 2.59, 18.46], [-1.59, 0.64, 18.46], [-1.59, 0.01, 20.3], [-1.57, 3.23, 20.29], [-3.19, 2.6, 21.16], [-3.19, 0.66, 21.16], [-0.07, 5.15, 23.05], [-9.52, 3.2, 23.09], [-1.66, 2.48, 23.8], [-1.59, 0.63, 23.86], [-6.37, 5.01, 6.81], [-6.36, 3.22, 6.55], [-7.95, 2.61, 7.35], [-7.96, 0.66, 7.42], [-7.96, 5.16, 9.33], [-7.96, 3.22, 9.27], [-9.55, 2.61, 10.18], [-0.0, 0.65, 10.19], [-6.36, 5.18, 12.03], [-6.36, 3.23, 12.03], [-7.96, 2.59, 12.95], [-7.96, 0.64, 12.95], [-7.96, 5.18, 14.78], [-7.96, 3.23, 14.78], [-9.55, 2.59, 15.7], [-9.55, 0.64, 15.7], [-6.36, 5.18, 17.54], [-6.36, 3.23, 17.54], [-7.96, 2.59, 18.46], [-7.96, 0.64, 18.46], [-7.94, 0.0, 20.31], [-7.96, 3.23, 20.29], [-9.54, 2.57, 21.21], [-9.53, 0.62, 21.2], [-6.29, 0.05, 23.14], [-6.36, 3.29, 23.04], [-7.9, 2.58, 23.89], [-8.02, 0.6, 24.06], [-6.99, 0.18, 47.21], [-0.14, 1.2, 47.04], [-4.61, 1.92, 46.94], [-2.5, 4.47, 46.91], [-3.57, 3.19, 46.08], [-8.58, 2.72, 46.47], [-6.05, 0.82, 45.92], [-1.1, 0.37, 45.84], [-4.91, 4.35, 45.44], [-2.26, 2.02, 45.38], [-6.95, 2.45, 45.42], [-0.23, 3.91, 45.39], [-0.19, 1.35, 44.24], [-6.99, 5.04, 44.31], [-2.46, 4.62, 44.16], [-4.69, 1.8, 44.17], [-1.06, 2.98, 43.81], [-6.14, 3.42, 43.88], [-8.34, 0.61, 43.05], [-3.6, 0.61, 42.96], [-2.44, 2.2, 42.72], [-4.76, 4.23, 42.77], [-9.48, 3.9, 42.65], [-7.25, 2.52, 42.66], [-2.45, 5.1, 41.43], [-4.73, 1.32, 41.43], [-9.44, 1.54, 41.24], [-7.28, 4.87, 41.24], [-8.36, 3.21, 41.15], [-3.59, 3.21, 41.01], [-1.26, 0.66, 40.19], [-5.92, 0.58, 40.18], [-0.08, 4.1, 39.94], [-7.1, 2.32, 39.94], [-2.16, 2.27, 39.78], [-5.02, 4.14, 39.78], [-5.01, 1.55, 38.65], [-2.16, 4.86, 38.65], [-7.09, 4.91, 38.49], [-0.08, 1.51, 38.5], [-5.92, 3.17, 38.25], [-1.26, 3.25, 38.25], [-3.59, 0.62, 37.42], [-8.36, 0.61, 37.28], [-7.28, 2.28, 37.19], [-9.44, 4.13, 37.19], [-4.73, 3.9, 37.0], [-2.45, 2.5, 37.0], [-7.22, 5.1, 35.77], [-9.5, 1.32, 35.77], [-4.67, 1.54, 35.58], [-2.51, 4.87, 35.58], [-3.59, 3.21, 35.49], [-8.36, 3.21, 35.35], [-6.03, 0.66, 34.53], [-1.15, 0.58, 34.53], [-4.86, 4.1, 34.28], [-2.32, 2.32, 34.28], [-6.94, 2.27, 34.12], [-0.24, 4.14, 34.13], [-0.24, 1.55, 32.99], [-6.94, 4.86, 32.99], [-2.32, 4.91, 32.83], [-4.86, 1.51, 32.84], [-1.15, 3.17, 32.59], [-6.03, 3.25, 32.59], [-8.37, 0.62, 31.76], [-3.59, 0.61, 31.62], [-2.51, 2.28, 31.53], [-4.67, 4.13, 31.53], [-9.5, 3.9, 31.34], [-7.22, 2.5, 31.34], [-2.45, 5.09, 30.11], [-4.72, 1.31, 30.08], [-9.45, 1.56, 29.9], [-7.26, 4.84, 29.9], [-8.38, 3.19, 29.85], [-3.58, 3.21, 29.75], [-1.29, 0.66, 28.87], [-5.92, 0.57, 28.88], [-0.05, 4.17, 28.65], [-7.12, 2.25, 28.6], [-2.18, 2.31, 28.48], [-5.02, 4.12, 28.4], [-5.05, 1.45, 27.29], [-2.19, 4.93, 27.37], [-7.05, 4.93, 27.08], [-0.12, 1.54, 27.1], [-5.92, 3.09, 26.94], [-1.3, 3.29, 26.99], [-3.98, 0.3, 25.86], [-8.39, 0.54, 26.04], [-7.39, 2.41, 25.82], [-9.45, 4.18, 25.94], [-4.86, 3.59, 25.54], [-2.27, 2.75, 25.58]], "relaxed_positions_A": [[-3.18, 5.01, 6.81], [-3.18, 3.22, 6.55], [-4.77, 2.61, 7.35], [-4.77, 0.66, 7.42], [-4.77, 5.16, 9.33], [-4.77, 3.22, 9.27], [-6.36, 2.61, 10.18], [-6.37, 0.65, 10.19], [-3.18, 5.18, 12.03], [-3.18, 3.23, 12.03], [-4.77, 2.59, 12.95], [-4.77, 0.64, 12.95], [-4.77, 5.18, 14.78], [-4.77, 3.23, 14.78], [-6.36, 2.59, 15.7], [-6.36, 0.64, 15.7], [-3.18, 5.18, 17.54], [-3.18, 3.23, 17.54], [-4.77, 2.59, 18.46], [-4.77, 0.64, 18.46], [-4.78, 0.02, 20.3], [-4.79, 3.25, 20.28], [-6.37, 2.6, 21.2], [-6.38, 0.65, 21.26], [-3.18, 0.04, 23.05], [-3.19, 3.28, 22.95], [-4.73, 2.61, 23.86], [-4.74, 0.74, 23.98], [-0.0, 5.01, 6.81], [-9.55, 3.22, 6.55], [-1.59, 2.61, 7.35], [-1.59, 0.66, 7.42], [-1.59, 5.16, 9.33], [-1.59, 3.22, 9.27], [-3.18, 2.61, 10.18], [-3.18, 0.65, 10.19], [0.0, 5.18, 12.03], [0.0, 3.23, 12.03], [-1.59, 2.59, 12.95], [-1.59, 0.64, 12.95], [-1.59, 5.18, 14.78], [-1.59, 3.23, 14.78], [-3.18, 2.59, 15.7], [-3.18, 0.64, 15.7], [0.0, 5.18, 17.54], [0.0, 3.23, 17.54], [-1.59, 2.59, 18.46], [-1.59, 0.64, 18.46], [-1.59, 0.01, 20.3], [-1.57, 3.23, 20.29], [-3.19, 2.59, 21.15], [-3.19, 0.65, 21.17], [-0.08, 5.13, 23.05], [-9.53, 3.19, 23.1], [-1.66, 2.46, 23.79], [-1.59, 0.61, 23.88], [-6.37, 5.01, 6.81], [-6.36, 3.22, 6.55], [-7.95, 2.61, 7.35], [-7.96, 0.66, 7.42], [-7.96, 5.16, 9.33], [-7.96, 3.22, 9.27], [-9.55, 2.61, 10.18], [-0.0, 0.65, 10.19], [-6.36, 5.18, 12.03], [-6.36, 3.23, 12.03], [-7.96, 2.59, 12.95], [-7.96, 0.64, 12.95], [-7.96, 5.18, 14.78], [-7.96, 3.23, 14.78], [-9.55, 2.59, 15.7], [-9.55, 0.64, 15.7], [-6.36, 5.18, 17.54], [-6.36, 3.23, 17.54], [-7.96, 2.59, 18.46], [-7.96, 0.64, 18.46], [-7.95, 0.0, 20.3], [-7.96, 3.23, 20.3], [-9.54, 2.57, 21.21], [-9.53, 0.62, 21.21], [-6.29, 0.05, 23.13], [-6.37, 3.28, 23.05], [-7.9, 2.57, 23.89], [-8.02, 0.6, 24.06], [-6.98, 0.17, 47.23], [-0.13, 1.2, 47.06], [-4.6, 1.92, 46.95], [-2.49, 4.47, 46.92], [-3.56, 3.18, 46.1], [-8.57, 2.72, 46.49], [-6.04, 0.82, 45.93], [-1.09, 0.36, 45.86], [-4.9, 4.35, 45.45], [-2.26, 2.02, 45.4], [-6.94, 2.45, 45.43], [-0.22, 3.9, 45.41], [-0.19, 1.34, 44.25], [-6.98, 5.04, 44.33], [-2.45, 4.61, 44.17], [-4.69, 1.79, 44.18], [-1.05, 2.97, 43.83], [-6.13, 3.41, 43.89], [-8.33, 0.61, 43.07], [-3.59, 0.61, 42.98], [-2.43, 2.2, 42.73], [-4.75, 4.23, 42.79], [-9.48, 3.9, 42.66], [-7.24, 2.52, 42.68], [-2.44, 5.09, 41.44], [-4.72, 1.31, 41.44], [-9.44, 1.54, 41.25], [-7.27, 4.87, 41.25], [-8.35, 3.2, 41.16], [-3.58, 3.2, 41.02], [-1.25, 0.65, 40.2], [-5.91, 0.57, 40.2], [-0.07, 4.09, 39.95], [-7.09, 2.31, 39.95], [-2.15, 2.27, 39.8], [-5.01, 4.14, 39.8], [-5.01, 1.55, 38.66], [-2.15, 4.86, 38.66], [-7.09, 4.9, 38.51], [-0.07, 1.5, 38.51], [-5.92, 3.16, 38.26], [-1.25, 3.24, 38.26], [-3.58, 0.61, 37.44], [-8.36, 0.61, 37.3], [-7.27, 2.28, 37.21], [-9.44, 4.13, 37.21], [-4.72, 3.9, 37.02], [-2.44, 2.5, 37.01], [-7.21, 5.09, 35.78], [-9.49, 1.31, 35.78], [-4.66, 1.54, 35.59], [-2.5, 4.87, 35.59], [-3.58, 3.2, 35.5], [-8.36, 3.2, 35.37], [-6.02, 0.65, 34.54], [-1.14, 0.57, 34.54], [-4.85, 4.09, 34.29], [-2.31, 2.31, 34.29], [-6.93, 2.27, 34.14], [-0.23, 4.14, 34.14], [-0.23, 1.55, 33.0], [-6.93, 4.86, 33.0], [-2.31, 4.9, 32.85], [-4.85, 1.5, 32.85], [-1.14, 3.16, 32.6], [-6.02, 3.24, 32.6], [-8.36, 0.61, 31.78], [-3.58, 0.61, 31.64], [-2.5, 2.28, 31.55], [-4.66, 4.13, 31.55], [-9.49, 3.9, 31.36], [-7.21, 2.5, 31.36], [-2.44, 5.1, 30.13], [-4.72, 1.3, 30.11], [-9.44, 1.55, 29.91], [-7.25, 4.84, 29.9], [-8.37, 3.18, 29.84], [-3.58, 3.21, 29.72], [-1.28, 0.66, 28.87], [-5.9, 0.56, 28.88], [-0.04, 4.15, 28.67], [-7.11, 2.25, 28.63], [-2.17, 2.3, 28.5], [-5.01, 4.11, 28.42], [-5.04, 1.45, 27.31], [-2.18, 4.92, 27.38], [-7.03, 4.92, 27.08], [-0.11, 1.52, 27.1], [-5.9, 3.09, 26.94], [-1.29, 3.28, 26.98], [-3.95, 0.3, 25.85], [-8.39, 0.53, 26.04], [-7.37, 2.39, 25.84], [-9.42, 4.15, 25.95], [-4.85, 3.58, 25.55], [-2.26, 2.74, 25.58]], "largest_force_eV_per_A": 0.058}, "run_times": ["structure search with the learned potential PET-MAD and D3 (180 atoms): 370 s on 16 vCPUs (Intel Xeon).", "r²SCAN+rVV10 potentials and edges of a bulk crystal in our DFT code, 2 runs (4 to 24 atoms): 6 to 10 s each on 16 vCPUs (AMD EPYC, Intel Xeon).", "HSE06 band edges of a bulk crystal in our DFT code (4 atoms): 9 s on 16 vCPUs (Intel Xeon).", "HSE06 band edges of a bulk crystal in our DFT code (24 atoms): 12 s on 60 vCPUs (AMD EPYC).", "r²SCAN+rVV10 relaxation of a slab in our DFT code, 3 runs (84 to 180 atoms): 75 to 381 s each on 16 vCPUs (AMD EPYC).", "r²SCAN+rVV10 single point of a slab in our DFT code, 3 runs (84 to 180 atoms): 30 to 144 s each on 16 vCPUs (AMD EPYC)."]}